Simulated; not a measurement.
{"material": "R3c ZnSnO₃(11-20) on C2/m Zn₂V₂O₇(111)", "family": "junctions of semiconductors and insulators", "design": {"substrate": "Zn2V2O7", "film": "ZnSnO3", "fit": 1}, "method": "One abrupt interface between two stoichiometric slabs in vacuum, at 0 K, with the film strained to the substrate. Indices are on the axes of each space group's standard setting. Each crystal was relaxed beforehand in r²SCAN+rVV10 in VASP. The learned potential PET-MAD ranked its faces and endings, and with D3 chose the arrangement, and but for magnetic metals and some other magnets set the film's thinning and inner displacements and each slab's far face, which DFT holds as they are. r²SCAN+rVV10 in our DFT code (PAW, 480 eV, dipole correction) relaxed up to 6 Å on each side of the interface, and the same atoms of each slab alone, for up to three pairs of endings. The values are those of the pair with the highest work of separation less the cost of its two cuts, which is the potential's less what the bare slabs gain in DFT. Band edges are those of the unstrained bulk crystals in HSE06, plus any spin–orbit shift from r²SCAN in VASP, lined up by the atoms' potentials in each slab's middle, and followed to the interface along any field there.", "check_against_measurements": {"summary": "The valence offsets were compared with published measurements on 103 pairs, whatever face was measured, and the conduction offsets on 40, many of them derived from measured gaps. They were 0.91 and 0.93 eV off (root mean square). Half of the valence offsets were within 0.38 eV, but 19 missed by over 1 eV, and the worst by 3.9 eV. Sorted afterwards, those with a face that is said to be made neutral by a partly filled plane, or with a warning of a field, did no better than predicting no change, and those with a gap of over 6 eV were about 1.2 eV off. The work and the dipole are unchecked. About a fifth of the library was added after this comparison: most of its magnets, ordered alloys and semimetals, every crystal of over 24 atoms, and those with Pr, Nd or a noble gas.", "properties": {"valence offset": {"bar": "missed, with a mean error in a change of 0.92 eV, against a bar of 0.35 and 1.76 for predicting no change", "least_change_taken_as_resolved": "0.95 eV"}, "conduction offset": {"bar": "missed, with a mean error in a change of 0.70 eV, against a bar of 0.35 and 1.42 for predicting no change", "least_change_taken_as_resolved": "0.95 eV"}}}, "known_limit": "Our DFT code often warns that a k-mesh, which is shifted off Γ, lacks the crystal's symmetry. For 107 bulk crystals with that warning, the HSE06 gaps were within 0.1 eV of VASP's. Its effect on the slabs is untested.", "warnings": ["Nothing tests how far the two crystals would react in time, or whether this interface could be grown. Other faces, endings or oxygen contents can give very different values."], "caution": "Some of these results are doubtful; see the notes after them.", "substrate": {"formula": "Zn2V2O7", "space_group": "C2/m", "lattice_lengths_A": [6.448, 8.465, 4.968], "face": "(111)", "cells_in_the_ending": 1, "outer_planes_before_relaxing": "O, ZnVO at 0.5 Å, O at 0.8 Å, O at 1.1 Å", "on_the_relaxed_bare_face": "each element's outermost atom lies at a depth of 0.0 Å for O, 0.8 Å for Zn and 1.1 Å for V", "hse06_gap_eV": 3.45, "r2scan_rvv10_gap_without_spin_orbit_coupling_eV": 2.27, "spin_orbit_coupling_included": true, "bare_ionisation_energy_eV": 8.3, "bare_electron_affinity_eV": 4.85}, "film": {"formula": "ZnSnO3", "space_group": "R3c", "lattice_lengths_A": [5.268, 5.268, 13.991], "face": "(11-20)", "cells_in_the_ending": 1, "outer_planes_before_relaxing": "O₃, Zn₂Sn₂ at 1.0 Å, O₃ at 1.9 Å, O₃ at 2.8 Å", "on_the_relaxed_bare_face": "each element's outermost atom lies at a depth of 0.0 Å for O, 1.0 Å for Zn and 1.1 Å for Sn", "note": "The lattice lengths are the unstrained crystal's, and the bare levels the strained film's.", "hse06_gap_eV": 3.15, "r2scan_rvv10_gap_without_spin_orbit_coupling_eV": 1.97, "spin_orbit_coupling_included": true, "bare_ionisation_energy_eV": 8.88, "bare_electron_affinity_eV": 5.73}, "fit": "1 cell of ZnSnO₃(11-20) on 1 of Zn₂V₂O₇(111), with [1-10-1] along [1-10], in 41.3 Å² and 136 atoms; the film is strained by +1.7% and −4.5% in the plane and +1.3% along its normal", "values": {"valence_offset_eV": -0.53, "conduction_offset_eV": -0.84, "work_of_separation_J_per_m2": 1.78, "shortest_distance_across_A": 1.8, "interface_dipole_eV": 0.04, "alignment": "staggered (type II), with the lower conduction edge in ZnSnO₃ and the higher valence edge in Zn₂V₂O₇"}, "standard_errors": {}, "definitions": {"valence_offset_eV": "The film's valence edge less the substrate's.", "conduction_offset_eV": "The film's conduction edge less the substrate's.", "work_of_separation_J_per_m2": "The energy to part the interface into two relaxed slabs, with the film still strained.", "shortest_distance_across_A": "The shortest distance between an atom of the substrate and one of the film.", "interface_dipole_eV": "How far joining raises the film's levels against the substrate's, from where a common vacuum level puts them."}, "search": ["the learned potential PET-MAD, with D3's dispersion, relaxed 32 placings of 2 pairs of endings, and has a work of separation of 1.72 J/m² for this one", "Zn₂V₂O₇ ends, before relaxing and in one cell of its face, in O, ZnVO at 0.5 Å, O at 0.8 Å, O at 1.1 Å", "ZnSnO₃ ends, before relaxing and in one cell of its face, in O₃, Zn₂Sn₂ at 1.0 Å, O₃ at 1.9 Å, O₃ at 2.8 Å"], "other_endings": ["in the same DFT with Zn₂V₂O₇ ending in O, ZnVO at 1.5 Å, O at 1.7 Å, O at 2.1 Å, which ranks 0.24 J/m² behind: valence offset −0.22 eV, conduction offset −0.53 eV, dipole +0.59 eV and work of separation 1.53 J/m², with a bare ionisation energy of 8.07 eV for Zn₂V₂O₇ and O–Zn nearest across (its joined cell's furthest atom, of O, moved 2.12 Å; less sure, for a rearranged joined cell and a rearranged bare slab)"], "bonding": "shortest distance across 1.80 Å (O–V, the film's atom first); contacts within 1.17 times their covalent radii and 0.7 Å of both atoms' shortest: O–V 2.4 per nm² at 1.80 Å, O–Zn 2.4 per nm² at 1.99 Å, Zn–O 2.4 per nm² at 2.01 Å, Sn–O 4.8 per nm² at 2.07–2.14 Å", "structure": {"cell_A": [[5.321, 0.0, 0.0], [-0.684, 7.763, 0.0], [0.0, 0.0, 50.4]], "symbols": "O O Zn V O O O V Zn O O O O Zn V O O O V Zn O O O O Zn V O O O V Zn O O O O Zn V O O O V Zn O O O O Zn V O O O V Zn O O O O Zn V O O O V Zn O O O O O Zn Zn Sn Sn O O O O O O Zn Zn Sn Sn O O O O O O Zn Zn Sn Sn O O O O O O Zn Zn Sn Sn O O O O O O Zn Zn Sn Sn O O O O O O Zn Zn Sn Sn O O O O O O Zn Zn Sn Sn O O O", "substrate_atoms": 66, "positions_from_the_learned_potential_A": [[0.59, 5.95, 6.71], [2.26, 1.52, 7.26], [0.44, 7.74, 7.49], [0.06, 4.72, 7.75], [4.37, 5.54, 8.77], [4.46, 3.29, 7.25], [4.71, 0.61, 7.97], [3.66, 1.91, 8.1], [2.53, 5.83, 8.95], [1.42, 4.2, 8.68], [1.44, 7.36, 9.23], [3.33, 2.22, 9.8], [2.7, 5.2, 10.8], [1.71, 3.33, 10.55], [1.62, 0.02, 10.84], [0.76, 1.49, 10.9], [-0.23, 6.61, 11.28], [-0.07, 3.88, 11.4], [4.16, 5.14, 11.66], [4.25, 1.88, 11.71], [2.9, 0.0, 11.96], [2.9, 3.3, 12.34], [3.81, 5.58, 13.28], [4.49, 1.11, 13.66], [2.46, 7.06, 13.81], [2.42, 3.78, 13.95], [1.36, 5.1, 14.07], [1.4, 2.43, 14.4], [0.76, 7.52, 14.73], [0.38, 1.08, 14.85], [-0.34, 5.56, 15.0], [3.63, 3.75, 15.15], [3.63, 7.04, 15.52], [-0.1, 1.56, 16.47], [-0.1, 4.85, 16.84], [3.87, 3.04, 16.99], [3.15, 7.52, 17.14], [2.77, 1.08, 17.26], [2.13, 6.17, 17.59], [2.17, 3.5, 17.92], [1.11, 4.82, 18.03], [1.07, 1.54, 18.18], [4.36, 7.49, 18.33], [5.04, 3.02, 18.7], [0.63, 5.3, 19.65], [1.16, 0.81, 20.07], [4.55, 6.8, 20.19], [4.5, 3.6, 20.28], [3.48, 4.95, 20.31], [3.36, 2.29, 20.56], [2.77, 7.31, 21.05], [2.47, 0.93, 21.13], [1.81, 5.41, 21.36], [0.2, 3.52, 21.6], [0.28, 6.62, 22.0], [2.01, 1.33, 22.73], [2.32, 4.22, 22.91], [0.62, 2.78, 23.44], [-0.45, 7.33, 23.39], [4.83, 1.11, 23.17], [3.53, 6.4, 23.77], [-0.39, 4.4, 24.53], [3.16, 4.28, 24.37], [3.13, 0.64, 24.22], [0.69, 7.49, 24.77], [3.0, 2.67, 24.87], [2.21, 1.04, 43.69], [3.87, 3.93, 43.43], [-0.12, 6.22, 43.3], [3.3, 5.92, 42.68], [3.24, 2.27, 42.74], [0.25, 4.31, 42.51], [0.8, 0.35, 42.57], [0.34, 2.35, 41.91], [3.54, 7.76, 41.84], [1.94, 4.98, 41.66], [4.6, 5.03, 40.87], [1.55, 0.02, 40.72], [2.97, 2.38, 40.7], [0.91, 2.12, 40.0], [0.57, 6.05, 39.85], [3.41, 0.43, 39.99], [3.02, 4.28, 39.93], [2.62, 6.25, 39.22], [1.2, 3.88, 39.1], [4.94, 1.13, 38.9], [2.27, 1.13, 38.32], [3.86, 3.89, 38.12], [-0.03, 6.25, 38.01], [3.22, 6.01, 37.31], [3.56, 2.13, 37.24], [0.38, 4.29, 37.27], [0.72, 0.41, 37.27], [0.31, 2.37, 36.54], [4.21, 0.01, 36.42], [1.93, 5.01, 36.23], [4.59, 5.01, 35.65], [1.55, 0.01, 35.45], [2.97, 2.37, 35.34], [0.9, 2.13, 34.64], [0.56, 6.02, 34.57], [3.38, 0.41, 34.61], [3.04, 4.29, 34.6], [2.63, 6.25, 33.87], [1.2, 3.89, 33.75], [4.93, 1.13, 33.56], [2.27, 1.13, 32.98], [3.86, 3.89, 32.79], [-0.03, 6.25, 32.67], [3.22, 6.01, 31.97], [3.56, 2.13, 31.9], [0.38, 4.29, 31.94], [0.72, 0.41, 31.93], [0.31, 2.37, 31.2], [4.21, 0.01, 31.08], [1.96, 4.97, 30.9], [4.62, 4.99, 30.28], [0.84, 7.73, 30.13], [2.95, 2.38, 30.01], [0.88, 2.18, 29.29], [0.54, 6.0, 29.16], [3.34, 0.42, 29.32], [3.05, 4.29, 29.25], [2.6, 6.26, 28.58], [1.24, 3.92, 28.37], [4.9, 1.14, 28.27], [2.19, 1.1, 27.72], [3.94, 3.87, 27.44], [-0.08, 6.22, 27.19], [3.16, 6.25, 26.73], [3.55, 2.09, 26.72], [0.42, 4.25, 26.51], [0.66, 0.48, 26.57], [0.51, 2.36, 25.79], [4.06, 0.23, 25.93], [2.14, 5.03, 25.64]], "relaxed_positions_A": [[0.59, 5.95, 6.71], [2.26, 1.52, 7.26], [0.44, 7.74, 7.49], [0.06, 4.72, 7.75], [4.37, 5.54, 8.77], [4.46, 3.29, 7.25], [4.71, 0.61, 7.97], [3.66, 1.91, 8.1], [2.53, 5.83, 8.95], [1.42, 4.2, 8.68], [1.44, 7.36, 9.23], [3.33, 2.22, 9.8], [2.7, 5.2, 10.8], [1.71, 3.33, 10.55], [1.62, 0.02, 10.84], [0.76, 1.49, 10.9], [-0.23, 6.61, 11.28], [-0.07, 3.88, 11.4], [4.16, 5.14, 11.66], [4.25, 1.88, 11.71], [2.9, 0.0, 11.96], [2.9, 3.3, 12.34], [3.81, 5.58, 13.28], [4.49, 1.11, 13.66], [2.46, 7.06, 13.81], [2.42, 3.78, 13.95], [1.36, 5.1, 14.07], [1.4, 2.43, 14.4], [0.76, 7.52, 14.73], [0.38, 1.08, 14.85], [-0.34, 5.56, 15.0], [3.63, 3.75, 15.15], [3.63, 7.04, 15.52], [-0.1, 1.56, 16.47], [-0.1, 4.85, 16.84], [3.87, 3.04, 16.99], [3.15, 7.52, 17.14], [2.77, 1.08, 17.26], [2.13, 6.17, 17.59], [2.17, 3.5, 17.92], [1.11, 4.82, 18.03], [1.07, 1.54, 18.18], [4.36, 7.49, 18.33], [5.04, 3.02, 18.7], [0.63, 5.3, 19.65], [1.16, 0.81, 20.07], [4.55, 6.8, 20.18], [4.5, 3.6, 20.28], [3.47, 4.95, 20.3], [3.37, 2.28, 20.57], [2.78, 7.3, 21.04], [2.47, 0.93, 21.13], [1.81, 5.39, 21.34], [0.22, 3.52, 21.59], [0.28, 6.61, 22.0], [2.0, 1.33, 22.73], [2.33, 4.24, 22.9], [0.61, 2.78, 23.43], [-0.45, 7.32, 23.39], [4.82, 1.1, 23.18], [3.54, 6.38, 23.8], [-0.37, 4.39, 24.52], [3.17, 4.3, 24.35], [3.13, 0.66, 24.22], [0.69, 7.49, 24.78], [3.02, 2.68, 24.86], [2.21, 1.03, 43.69], [3.87, 3.93, 43.43], [-0.12, 6.22, 43.3], [3.3, 5.92, 42.68], [3.24, 2.26, 42.74], [0.25, 4.3, 42.51], [0.8, 0.34, 42.57], [0.34, 2.35, 41.91], [3.53, 7.76, 41.84], [1.93, 4.98, 41.65], [4.59, 5.03, 40.87], [1.55, 0.01, 40.72], [2.97, 2.37, 40.7], [0.91, 2.11, 39.99], [0.57, 6.04, 39.85], [3.41, 0.42, 39.99], [3.01, 4.28, 39.93], [2.62, 6.25, 39.22], [1.19, 3.88, 39.1], [4.94, 1.12, 38.9], [2.27, 1.12, 38.32], [3.86, 3.89, 38.12], [-0.03, 6.25, 38.01], [3.22, 6.01, 37.3], [3.56, 2.13, 37.24], [0.38, 4.29, 37.27], [0.72, 0.41, 37.27], [0.31, 2.36, 36.53], [4.2, 0.01, 36.42], [1.93, 5.0, 36.22], [4.59, 5.01, 35.65], [1.54, 0.01, 35.45], [2.97, 2.36, 35.34], [0.9, 2.13, 34.64], [0.56, 6.01, 34.57], [3.38, 0.41, 34.6], [3.04, 4.29, 34.6], [2.63, 6.25, 33.87], [1.2, 3.89, 33.75], [4.93, 1.12, 33.56], [2.27, 1.12, 32.98], [3.86, 3.89, 32.78], [-0.03, 6.25, 32.67], [3.22, 6.01, 31.97], [3.56, 2.13, 31.9], [0.38, 4.29, 31.93], [0.72, 0.41, 31.93], [0.31, 2.36, 31.2], [4.2, 0.01, 31.08], [1.96, 4.96, 30.9], [4.62, 4.98, 30.27], [0.84, 7.71, 30.13], [2.95, 2.37, 30.01], [0.87, 2.18, 29.29], [0.54, 5.99, 29.15], [3.34, 0.42, 29.32], [3.05, 4.29, 29.25], [2.6, 6.26, 28.58], [1.24, 3.92, 28.36], [4.9, 1.12, 28.28], [2.19, 1.09, 27.72], [3.95, 3.86, 27.45], [-0.09, 6.22, 27.19], [3.14, 6.26, 26.72], [3.54, 2.09, 26.71], [0.42, 4.25, 26.5], [0.66, 0.47, 26.57], [0.52, 2.36, 25.8], [4.05, 0.24, 25.92], [2.14, 5.03, 25.64]], "largest_force_eV_per_A": 0.013}, "notes_on_the_results": {"warnings": ["The joined cell has rearranged, moving an atom of O in Zn₂V₂O₇ by 1.4 Å, and another search could end elsewhere.", "Alone, the slab of Zn₂V₂O₇ has rearranged, moving an atom of O by 1.3 Å, much as in the joined cell. Its bare levels are that slab's, and the work is measured against it."]}, "run_times": ["structure search with the learned potential PET-MAD and D3 (136 atoms): 659 s on 16 vCPUs (AMD EPYC).", "r²SCAN+rVV10 potentials and edges of a bulk crystal in our DFT code, 2 runs (10 to 11 atoms): 6 to 10 s each on 16 vCPUs (AMD EPYC).", "HSE06 band edges of a bulk crystal in our DFT code, 2 runs (10 to 11 atoms): 8 to 19 s each on 16 vCPUs (AMD EPYC).", "r²SCAN+rVV10 relaxation of a slab in our DFT code, 5 runs (66 to 136 atoms): 62 to 323 s each on 16 vCPUs (Intel Xeon).", "r²SCAN+rVV10 single point of a slab in our DFT code, 5 runs (66 to 136 atoms): 32 to 178 s each on 16 vCPUs (Intel Xeon)."]}